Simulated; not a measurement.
{"formula": "Rb2Lu2(Te4O10)(TeO3)2", "space_group": "P-1", "property": "Bader charges", "method": {"name": "r²SCAN, with Bader's analysis of the density", "program": "our DFT code", "known_error": "In our tests on over 100 crystals, our DFT code's and VASP's mean charges of an element differed by 0.01 e in the median, and by about 0.3 e at most, in perchlorates, where our DFT code's match a calculation with all the electrons."}, "notes": ["Sites are numbered by element in the order of the structure's list, and are given only where an element's atoms differ by 0.05 e or more.", "A Bader charge is not an oxidation state: in a salt it's usually smaller, and in an alloy it also counts how the atoms share the space.", "Our own script averages the atoms' charges, and gives any maximum of the density on a bond between two like atoms of a non-metal or metalloid to those atoms.", "The values leave out spin–orbit coupling.", "The remaining notes are on the crystal's structure and ground state.", "The gap in r²SCAN is typically 20 to 30% too narrow, by our tests."], "structure": {"cell": {"a": 5.935, "b": 7.674, "c": 11.412, "alpha": 79.2, "beta": 89.28, "gamma": 70.49}, "sites": [["Rb", "2i", 0.141, 0.6286, 0.3303], ["Lu", "1a", 0, 0, 0], ["Lu", "1f", 0.5, 0, 0.5], ["Te", "2i", 0.0721, 0.8149, 0.6518], ["Te", "2i", 0.2206, 0.5041, 0.9207], ["Te", "2i", 0.4855, 0.0223, 0.1658], ["O", "2i", 0.1052, 0.4744, 0.1018], ["O", "2i", 0.1697, 0.2358, 0.4229], ["O", "2i", 0.1763, 0.7568, 0.9187], ["O", "2i", 0.2324, 0.5622, 0.7348], ["O", "2i", 0.2489, 0.13, 0.9028], ["O", "2i", 0.2742, 0.8144, 0.5256], ["O", "2i", 0.2744, 0.892, 0.153], ["O", "2i", 0.4037, 0.0714, 0.6749]], "relaxed_in": "r²SCAN", "starting_structure": "a guess, made by putting other elements into another crystal's structure, and relaxing or resizing it with learned potentials"}, "values": {"mean_charges_e": {"Rb": 0.9, "Lu": 2.27, "Te": 2.32, "O": -1.27}, "charges_of_unlike_sites_e": {"Te1": 2.29, "Te2": 2.38, "Te3": 2.3, "O1": -1.22, "O2": -1.28, "O3": -1.3, "O4": -1.22, "O5": -1.28, "O6": -1.27, "O7": -1.28, "O8": -1.29}, "mean_basin_volumes_Å3": {"Rb": 28.4, "Lu": 12.0, "Te": 19.3, "O": 17.1}}, "ground_state": {"method": "r²SCAN", "program": "our DFT code", "energy_above_hull_meV_per_atom": 0, "magnetic_order": "none"}, "notes_on_the_results": {"notes": ["The basins leave out 2% of the cell, where the density is under 0.001 electrons per bohr³."]}, "run_times": {"this_property": ["Our DFT code, r²SCAN single point with Bader charges (26 atoms, 100 k-points): 18 s on 16 vCPUs (AMD EPYC)."]}}